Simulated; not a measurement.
{"material": "Imm2 Cu₂GeTe₃(101) on R-3m Ge₄As₂Te₇(0001)", "family": "metals on semiconductors and insulators", "design": {"substrate": "Ge4As2Te7", "film": "Cu2GeTe3", "fit": 1}, "method": "One abrupt interface between two stoichiometric slabs in vacuum, at 0 K, with the film strained to the substrate. Indices are on the axes of each space group's standard setting. Each crystal was relaxed beforehand in r²SCAN+rVV10 in VASP. The learned potential PET-MAD ranked its faces and endings, and with D3 chose the arrangement, and but for magnetic metals and some other magnets set the film's thinning and inner displacements and each slab's far face, which DFT holds as they are. r²SCAN+rVV10 in our DFT code (PAW, 480 eV, dipole correction) relaxed up to 6 Å on each side of the interface, and the same atoms of each slab alone, for up to three pairs of endings. The values are those of the pair with the highest work of separation less the cost of its two cuts, which is the potential's less what the bare slabs gain in DFT. Band edges are those of the unstrained bulk crystals in HSE06, plus any spin–orbit shift, lined up by the atoms' potentials in each slab's middle, and followed to the interface along any field there. The spin–orbit shifts of Ge₄As₂Te₇ are HSE06's own, on that build. They're how far the whole zone's edges move, against the mean potential, when the coupling is turned on.", "check_against_measurements": {"summary": "The barriers were compared with published measurements on 249 pairs, whatever face was measured and with a pair's two barriers related by its measured gap, and were 0.45 eV off for electrons and 0.53 for holes (root mean square), with the largest misses on wide gaps. Their differences between two substrates under one metal beat predicting none, though for electrons only narrowly without the gaps of over 5 eV, but those between two metals on one substrate didn't: they were 0.44 eV off against 0.38, though 70% of those measured at 0.2 eV or more had the right sign. The works were compared with those of 62 pairs, mostly from liquid drops on ceramics or glass and then raised by 28% (the median by which the solid metals' calculated surface energies exceed their liquids' measured surface tensions), and were 0.76 J/m² too high on average, most of all on nitrides, SiC and diamond, and their differences were worse than predicting none (1.04 against 0.54 J/m²). The dipole is unchecked. Where two metals' barriers were calculated to differ by 0.65 eV or more, the measured difference was typically a third of that, so a ranking of metals is the calculation's, and may not hold in real contacts. The 25 electron barriers that were calculated at 0.6 eV or less, with 1.5 eV or more for holes, were 0.5 eV too low on average. About a fifth of the library was added after this comparison: most of its magnets, ordered alloys and semimetals, every crystal of over 24 atoms, and those with Pr, Nd or a noble gas. Eleven electron barriers with those metals, seven of them Cr's, were then 0.77 eV off, or 0.43 without Cr on BN, which was 2.2 eV too low. Three more were stopped unfinished.", "properties": {"electron barrier": {"bar": "missed, with an error in a change of substrate of 0.63 eV, against a bar of 0.40 and 1.31 for predicting no change", "least_change_taken_as_resolved": "0.65 eV"}, "hole barrier": {"bar": "missed, with an error in a change of substrate of 0.80 eV, against a bar of 0.40 and 1.71 for predicting no change", "least_change_taken_as_resolved": "0.8 eV"}}, "failed": {"a barrier's change between two metals on one substrate": "an error of 0.44 eV, against a bar of 0.40 and 0.38 for predicting no change", "work of separation": "an error in a change of 1.04 J/m², against a bar of 0.45 and 0.54 for predicting no change"}}, "known_limit": "Against measurements of liquid metals on crystals with a gap, this method's works of separation did worse than predicting no change. They are those of ideal, clean faces, and can be many times the measured ones, above all on diamond, SiC and nitrides. Our DFT code often warns that a k-mesh, which is shifted off Γ, lacks the crystal's symmetry. For 107 bulk crystals with that warning, the HSE06 gaps were within 0.1 eV of VASP's. Its effect on the slabs is untested.", "warnings": ["Nothing tests how far the two crystals would react in time, or whether this interface could be grown. Other faces, endings or oxygen contents can give very different values."], "caution": "Some of these results are doubtful; see the notes after them.", "substrate": {"formula": "Ge4As2Te7", "space_group": "R-3m", "lattice_lengths_A": [4.142, 4.142, 70.963], "face": "(0001)", "cells_in_the_ending": 1, "outer_planes_before_relaxing": "Te, As at 1.5 Å", "on_the_relaxed_bare_face": "each element's outermost atom lies at a depth of 0.0 Å for Te, 1.5 Å for As and 5.0 Å for Ge", "hse06_gap_eV": 0.12, "r2scan_rvv10_gap_without_spin_orbit_coupling_eV": 0.11, "spin_orbit_coupling_included": true, "bare_ionisation_energy_eV": 4.47, "bare_electron_affinity_eV": 4.35}, "film": {"formula": "Cu2GeTe3", "space_group": "Imm2", "lattice_lengths_A": [4.28, 12.592, 5.886], "face": "(101)", "cells_in_the_ending": 1, "outer_planes_before_relaxing": "Cu₂Ge, Te₃ at 0.9 Å", "on_the_relaxed_bare_face": "each element's outermost atom lies at a depth of 0.0 Å for Ge, 1.1 Å for Cu and 1.4 Å for Te", "note": "The lattice lengths are the unstrained crystal's, and the bare levels the strained film's.", "bare_work_function_eV": 4.57}, "fit": "1 cell of Cu₂GeTe₃(101) on 3 of Ge₄As₂Te₇(0001), with [10-1] along [10-10], in 44.6 Å² and 63 atoms; the film is strained by −1.3% and −1.4% in the plane and +1.1% along its normal", "values": {"electron_barrier_eV": 0.21, "hole_barrier_eV": -0.08, "work_of_separation_J_per_m2": 0.53, "shortest_distance_across_A": 2.75, "interface_dipole_eV": 0.01}, "standard_errors": {"electron_barrier_eV": 0.2, "hole_barrier_eV": 0.2, "interface_dipole_eV": 0.2}, "definitions": {"electron_barrier_eV": "The substrate's conduction edge less the Fermi level.", "hole_barrier_eV": "The Fermi level less the substrate's valence edge.", "work_of_separation_J_per_m2": "The energy to part the interface into two relaxed slabs, with the film still strained.", "shortest_distance_across_A": "The shortest distance between an atom of the substrate and one of the film.", "interface_dipole_eV": "How far joining raises the film's levels against the substrate's, from where a common vacuum level puts them.", "standard_errors": "Rough allowances for tied endings, a field in a slab, charge in r²SCAN's bands or a semimetal's gap on the k-mesh. They aren't statistical, and leave out the method's own error."}, "search": ["the learned potential PET-MAD, with D3's dispersion, relaxed 32 placings, and has a work of separation of 0.57 J/m² for this one", "Ge₄As₂Te₇ ends, before relaxing and in one cell of its face, in Te, As at 1.5 Å", "Cu₂GeTe₃ ends, before relaxing and in one cell of its face, in Cu₂Ge, Te₃ at 0.9 Å"], "other_endings": [], "bonding": "shortest distance across 2.75 Å (Cu–Te, the film's atom first); contacts within 1.17 times their covalent radii and 0.7 Å of both atoms' shortest: Cu–Te 4.5 per nm² at 2.75–2.76 Å, Ge–Te 2.2 per nm² at 2.93 Å", "structure": {"cell_A": [[0.0, 7.175, 0.0], [-6.213, -3.587, 0.0], [0.0, 0.0, 48.0]], "symbols": "Te As Te Ge Te Ge Te Ge Te Ge Te As Te Te As Te Ge Te Ge Te Ge Te Ge Te As Te Te As Te Ge Te Ge Te Ge Te Ge Te As Te Te Te Te Ge Cu Cu Te Te Te Ge Cu Cu Te Te Te Ge Cu Cu Te Te Te Ge Cu Cu", "substrate_atoms": 39, "positions_from_the_learned_potential_A": [[-6.21, -3.59, 6.85], [-4.14, 2.39, 8.39], [-2.07, 1.2, 10.22], [-4.14, 0.0, 11.89], [-4.14, 2.39, 13.69], [-2.07, 1.2, 15.4], [-4.14, 0.0, 17.16], [-4.14, 2.39, 18.92], [-2.07, 1.2, 20.63], [-2.07, 3.59, 22.43], [-4.16, 2.42, 24.1], [-2.07, 1.06, 25.95], [-0.03, 0.11, 27.54], [-2.07, 3.59, 6.85], [-6.21, -1.2, 8.39], [-4.14, 4.78, 10.22], [-6.21, -3.59, 11.89], [-6.21, -1.2, 13.69], [-4.14, -2.39, 15.4], [0.0, 0.0, 17.16], [-6.21, -1.2, 18.92], [-4.14, 4.78, 20.63], [-4.14, -0.0, 22.43], [-6.2, -1.16, 24.1], [-4.14, 4.65, 25.94], [-2.07, 3.5, 27.42], [-4.14, 0.0, 6.85], [-2.07, 5.98, 8.39], [-6.21, 1.2, 10.22], [-2.07, 3.59, 11.89], [-2.07, -1.2, 13.69], [0.0, 4.78, 15.4], [-2.07, 3.59, 17.16], [-2.07, 5.98, 18.92], [-0.0, 4.78, 20.63], [-0.0, 7.17, 22.43], [-2.07, 5.96, 24.07], [-0.01, 4.65, 25.93], [-4.13, 0.11, 27.54], [-6.18, 0.74, 41.15], [-4.22, 4.32, 41.15], [-2.09, 0.79, 41.13], [-2.09, 5.51, 40.3], [-4.15, 1.96, 40.2], [-0.03, 1.96, 40.2], [-6.14, -1.65, 37.65], [-4.23, 1.93, 37.64], [-2.08, 5.61, 37.56], [-2.08, 3.08, 36.79], [-4.16, -0.4, 36.68], [-6.21, 3.19, 36.69], [-6.15, 3.12, 34.16], [-4.24, -0.47, 34.15], [-2.08, 3.25, 34.09], [-2.08, 0.71, 33.33], [-4.17, 4.37, 33.17], [-6.21, 0.79, 33.17], [-0.01, 4.27, 30.63], [-4.16, 4.27, 30.63], [-2.08, 0.81, 30.7], [-2.08, 5.52, 29.54], [-4.18, 1.89, 29.67], [-6.2, -1.7, 29.67]], "relaxed_positions_A": [[-6.21, -3.59, 6.85], [-4.14, 2.39, 8.39], [-2.07, 1.2, 10.22], [-4.14, 0.0, 11.89], [-4.14, 2.39, 13.69], [-2.07, 1.2, 15.4], [-4.14, 0.0, 17.16], [-4.14, 2.39, 18.92], [-2.07, 1.2, 20.63], [-2.07, 3.59, 22.43], [-4.16, 2.44, 24.12], [-2.08, 1.03, 25.99], [-0.02, 0.12, 27.59], [-2.07, 3.59, 6.85], [-6.21, -1.2, 8.39], [-4.14, 4.78, 10.22], [-6.21, -3.59, 11.89], [-6.21, -1.2, 13.69], [-4.14, -2.39, 15.4], [0.0, 0.0, 17.16], [-6.21, -1.2, 18.92], [-4.14, 4.78, 20.63], [-4.14, 0.0, 22.43], [-6.2, -1.15, 24.11], [-4.15, 4.6, 25.95], [-2.07, 3.46, 27.43], [-4.14, 0.0, 6.85], [-2.07, 5.98, 8.39], [-6.21, 1.2, 10.22], [-2.07, 3.59, 11.89], [-2.07, -1.2, 13.69], [0.0, 4.78, 15.4], [-2.07, 3.59, 17.16], [-2.07, 5.98, 18.92], [0.0, 4.78, 20.63], [0.0, 7.17, 22.43], [-2.07, 5.98, 24.05], [0.0, 4.6, 25.94], [-4.13, 0.12, 27.59], [-6.16, 0.68, 41.17], [-4.21, 4.27, 41.17], [-2.08, 0.73, 41.15], [-2.08, 5.46, 40.32], [-4.14, 1.9, 40.22], [-0.02, 1.91, 40.23], [-6.13, -1.71, 37.68], [-4.22, 1.88, 37.67], [-2.07, 5.56, 37.59], [-2.07, 3.02, 36.81], [-4.15, -0.45, 36.71], [-6.2, 3.14, 36.72], [-6.12, 3.09, 34.19], [-4.25, -0.49, 34.18], [-2.08, 3.24, 34.11], [-2.08, 0.68, 33.39], [-4.16, 4.35, 33.19], [-6.21, 0.77, 33.19], [-0.02, 4.23, 30.66], [-4.14, 4.23, 30.66], [-2.08, 0.77, 30.77], [-2.08, 5.51, 29.53], [-4.18, 1.84, 29.75], [-6.2, -1.75, 29.74]], "largest_force_eV_per_A": 0.017}, "notes_on_the_results": {"warnings": ["Spin–orbit coupling may close or invert Ge₄As₂Te₇'s gap, so its edges may be out by a few tenths of an eV.", "The Fermi level has reached r²SCAN's own valence band, whose carriers hold it back, so the barriers are less sure. The edges are read just behind the relaxed atoms.", "A negative barrier's size isn't reliable, since the edges were corrected after the charge had settled, and the k-mesh misses the band's extremum. It means that there is little or no barrier, and that the other is about the gap.", "The comparison with measurements had no search of the whole zone, and took every spin–orbit shift from r²SCAN, so it doesn't test how the edges of Ge₄As₂Te₇ are found here."]}, "run_times": ["structure search with the learned potential PET-MAD and D3 (63 atoms): 134 s on 16 vCPUs (AMD EPYC).", "r²SCAN+rVV10 potentials and edges of a bulk crystal in our DFT code (13 atoms): 8 s on 16 vCPUs (AMD EPYC).", "HSE06 band edges of a bulk crystal in our DFT code (13 atoms): 43 s on 16 vCPUs (AMD EPYC).", "r²SCAN+rVV10 relaxation of a slab in our DFT code, 3 runs (24 to 63 atoms): 58 to 521 s each on 16 vCPUs (AMD EPYC, Intel Xeon).", "r²SCAN+rVV10 single point of a slab in our DFT code, 3 runs (24 to 63 atoms): 31 to 255 s each on 16 vCPUs (AMD EPYC).", "HSE06 band edges of Ge₄As₂Te₇, at listed points and over the zone, in our DFT code (13 atoms): 103 s on 16 vCPUs (AMD EPYC).", "HSE06 band edges of Ge₄As₂Te₇ over the zone, without and with spin–orbit coupling, each started from r²SCAN, in our DFT code (13 atoms): 436 s on 16 vCPUs (Intel Xeon)."]}